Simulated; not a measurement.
{"reaction": "Ru(CH2CHCHCH2)(PhEt) + Br → Ru(cyclo[C(CHCH3)CHCHCHCHCH])(CH2CHCHCH2) + HBr", "what": "Abstraction in the gas: Br takes H from C.", "abbreviations": {"PhEt": "ethylbenzene, C8H10", "CH2CHCHCH2": "butadiene"}, "about": "One reaction of two uncharged molecules in the gas. The first is a precursor for atomic layer or chemical vapour deposition, a fragment of one or the product of its earlier exchanges, and the other a co-reactant, etchant, by-product or radical that it may meet. Such reactions run where doses overlap, and are only analogues of those on a surface. The reaction was listed by rule, so the same pair may react faster in another way, and its molecules may never have been made. Each is taken as a monomer, though some, such as BH3 and many of Al's, dimerise. Formulas show which atoms are joined, and no multiple bonds.", "method": {"program": "PySCF 2.15.1, in Gaussian basis sets with density fitting. Elements beyond Kr have scalar-relativistic core potentials, and lighter ones no relativity.", "search": "The learned potential OrbMol-v2 searched each molecule's shapes, conformers and spins. It sought the path from random guesses with the bonds half made, and by drawing the free molecules together, and followed each saddle down on both sides. Isomers of one complex are taken to interconvert freely.", "structures": "The lowest few forms of each molecule and the lowest path's saddles were relaxed in ωB97X-D3(BJ), in def2-TZVP with def2-SVP on C and H. So were that path's intermediates, and the reactants' complex and the deepest one where the potential binds them by over 34 kJ/mol, in one whole spin. That functional also gave the harmonic vibrations (by finite differences), the dipoles, the Mayer bond orders and the Hirshfeld charges, whose free atoms are spherical, spin-restricted Hartree–Fock ones.", "energies": "Single points on those structures in def2-TZVPD, with no counterpoise correction. ωB97M-V is the main method, and each molecule has the spin that is lowest in it. Open shells are unrestricted, and so is a singlet saddle, pair's complex or molecule with a partly filled d shell, where ωB97X-D3(BJ) finds that lower. Those states were tested for stability only in that functional, from which the others start. The d⁰ molecules of Cr, Ru and Os were tested too, unless a doubt says otherwise, but are taken as open shells only where all four functionals prefer that by 8 kJ/mol or more, since exact exchange favours it. Other singlet molecules are restricted and untested. r²SCAN has no exact exchange, and usually puts barriers too low. Spin–orbit coupling is left out, but for the levels of free O, OH and halogen atoms, which are from separate first-order PBE0 runs in our DFT code.", "thermal_terms": "Ideal gases at 1 bar, of rigid rotors with unscaled harmonic vibrations, each in one conformer. The entropy of modes under about 100 cm⁻¹ is damped by Grimme's formula. All the methods share these terms.", "rates": "Transition-state theory from the free reactants over each saddle, with Eckart's tunnelling. That is in series with their meeting, as hard spheres 5 Å across, and with the products' parting, by detailed balance with such a meeting (or for a single product, with its falling apart at kT/h). They're forward rates, in the limit of high pressure, with any complex in a steady state. An error of 10 kJ/mol changes one eightfold at 300 °C. The shared entropies' error can be tenfold too, and isn't in the spread."}, "known_errors": ["Against measurements on small molecules, ωB97M-V missed three of our five marks. Its reaction enthalpies are off by 7 kJ/mol on average (8%) in 27 cases with no transition metal, which passed, and by 20 (24%) in 14 with one, which missed. Its 16 rates of abstraction are off threefold on average, which passed. Its 12 other rates are off twentyfold, and their changes between like cases by 106%, which missed. The worst are its only two of transition metals: Ti(NMe2)4 with NH3 is ten million times too slow, for no known reason, and Fe(CO)4 with H2, which changes spin, 20,000 times too fast. Its 20 activation energies are off by 7 kJ/mol (42%), which missed. In that order CCSD(T), which lacks that Ti case, is off by 6%, 16%, elevenfold, eightfold and 21%. Four more cases have no calculated rate. Nearly all the rates are of silanes and germanes, and none is of Mo, W, Ru, Rh or Ir, nor of an exchange between centres, a silylation, an addition to an oxo or a transfer of O.", "In 47 random cases with a rate, most of them small, a separate search from other random starts gave one over ten times higher in 1 (2%), by 300,000 times, and over ten times lower in 2.", "DFT refines only the potential's lowest saddle for a stage, unless that fails. "], "molecules": {"Ru(CH2CHCHCH2)(PhEt)": {"spin": "singlet", "reacting_bonds": ["C–H 1.10 Å, order 0.94"], "charges_e": ["Ru +0.32", "C -0.07"], "dipole_D": 2.41, "symmetry_number": 1}, "Br": {"spin": "doublet", "dipole_D": 0.0, "symmetry_number": 1}, "Ru(cyclo[C(CHCH3)CHCHCHCHCH])(CH2CHCHCH2)": {"spin": "doublet", "charges_e": ["Ru +0.33"], "dipole_D": 1.99, "symmetry_number": 1}, "HBr": {"spin": "singlet", "reacting_bonds": ["Br–H 1.42 Å, order 0.99"], "charges_e": ["Br -0.10"], "dipole_D": 0.95, "symmetry_number": 1}}, "reaction_enthalpy_at_298_K_kJ_mol": {"ωB97M-V": 19.3, "PW6B95-D3(BJ)": 2.2, "PBE0-D3(BJ)": 0.3, "r²SCAN-D4": -15.6, "range": "34.9 kJ/mol, 373% of their mean size", "signs": "differ"}, "of_which_zero_point_kJ_mol": -20.9, "reaction_entropy_at_298_K_J_mol_K": 29.7, "ωB97M-V_reaction_free_energy_at_1_bar_kJ_mol": {"100 °C": 7.9, "200 °C": 4.5, "300 °C": 0.8, "400 °C": -2.9}, "paths": [{"whole_spin": "doublet", "tries": 224, "path": "The lowest found. A lower one may exist.", "stages": [{"saddle_between": "the reactants' complex and the products' complex, by descents on the potential, whose saddle is like this one", "imaginary_mode_cm-1": "534i", "enthalpy_over_the_free_reactants_at_298_K_kJ_mol": {"ωB97M-V": -3.5, "PW6B95-D3(BJ)": -29.1, "PBE0-D3(BJ)": -40.0, "r²SCAN-D4": -58.0, "range": "54.5 kJ/mol, 167% of their mean size", "signs": "agree"}, "of_which_zero_point_kJ_mol": -18.9, "entropy_at_298_K_J_mol_K": -122.0, "parting": ["C–H 1.56 Å, order 0.30"], "forming": ["Br–H 1.58 Å, order 0.67"], "charge_on_the_first_reactants_atoms_e": 0.26, "spin_on_them": 0.88, "structure_Å": "Ru 0.00 0.00 0.00; C 1.53 1.48 0.23; H 2.31 1.33 0.98; H 1.90 1.71 -0.77; C 0.28 1.99 0.69; H 0.10 2.25 1.74; C -0.83 1.95 -0.21; H -1.83 2.17 0.16; C -0.61 1.39 -1.50; H -1.49 1.18 -2.12; H 0.28 1.64 -2.08; C 0.89 -3.06 -3.05; H 1.71 -3.22 -3.77; H 0.18 -2.36 -3.53; H 0.37 -4.02 -2.91; C 1.44 -2.51 -1.75; H 2.02 -1.18 -2.30; H 2.43 -2.87 -1.45; C 0.58 -2.14 -0.68; C -0.83 -1.86 -0.86; H -1.27 -1.97 -1.85; C -1.66 -1.47 0.22; H -2.72 -1.29 0.04; C -1.10 -1.20 1.50; H -1.73 -0.85 2.31; C 0.29 -1.42 1.70; H 0.74 -1.18 2.67; C 1.11 -1.80 0.62; H 2.19 -1.87 0.77; Br 2.69 -0.01 -3.12"}], "lowest_complexes_found": [{"what": "the reactants' complex", "enthalpy_over_the_free_reactants_at_298_K_kJ_mol": {"ωB97M-V": -115.5, "PW6B95-D3(BJ)": -121.2, "PBE0-D3(BJ)": -124.5, "r²SCAN-D4": -133.3, "range": "17.8 kJ/mol, 14% of their mean size", "signs": "agree"}, "entropy_at_298_K_J_mol_K": -85.6, "parting": ["C–H 1.10 Å, order 0.93"], "forming": ["Br–H 3.03 Å, order 0.00"], "other_bonds_between_the_two": ["Ru–Br 2.46 Å, order 0.78"], "charge_on_the_first_reactants_atoms_e": 0.37, "spin_on_them": 0.93}]}], "rates": {"°C": [100, 200, 300, 400], "log10_rate_constant_cm3_per_molecule_and_s": {"ωB97M-V": [-12.4, -12.3, -12.2, -12.1], "PW6B95-D3(BJ)": [-9.6, -9.8, -10.0, -10.2], "PBE0-D3(BJ)": [-9.6, -9.5, -9.6, -9.7], "r²SCAN-D4": [-9.5, -9.5, -9.5, -9.4], "range": [2.9, 2.8, 2.7, 2.7]}, "ωB97M-V_log10_chance_per_collision": [-2.8, -2.8, -2.8, -2.7], "ωB97M-V_limited_at_300_°C_by": "a saddle", "ωB97M-V_tunnelling_factor_at_the_highest_saddle": [1.0, 1.0, 1.0, 1.0]}, "doubts": ["Some of these results are doubtful; see the notes after them."], "notes_on_the_results": {"doubts": ["At 100 °C and 1 bar a complex's free energy in ωB97M-V is 83 kJ/mol under both the free reactants' and the products'. So once collisions have cooled it the pair can be held there, and the products may come far more slowly than this rate, which counts only free reactants."]}, "run_times": ["search over shapes, conformers and spins, with the learned potential OrbMol-v2, 2 runs (28 to 29 atoms): 125 to 184 s each on 16 vCPUs (AMD EPYC, Intel Xeon).", "ωB97X-D3(BJ) relaxations and vibrations, and single points in four functionals, in PySCF, 2 runs (28 to 29 atoms): 4,377 to 9,138 s each on 8 vCPUs (AMD EPYC).", "ωB97X-D3(BJ) relaxations and vibrations, and single points in four functionals, in PySCF, 2 runs (1 to 2 atoms): 7 to 10 s each on 4 vCPUs (AMD EPYC).", "search over shapes, conformers and spins, with the learned potential OrbMol-v2 (2 atoms): 14 s on 4 vCPUs (AMD EPYC).", "search for a reaction's path, with the learned potential OrbMol-v2, 2 runs (30 atoms): 1,386 to 1,810 s each on 16 vCPUs (AMD EPYC).", "ωB97X-D3(BJ) saddle search and vibrations, and single points in four functionals, in PySCF (30 atoms): 12,001 s on 16 vCPUs (AMD EPYC).", "ωB97X-D3(BJ) relaxation of a complex, its vibrations, and single points in four functionals, in PySCF (30 atoms): 17,755 s on 16 vCPUs (AMD EPYC)."]}